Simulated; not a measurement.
{"formula": "SrSc4Cu5", "space_group": "P4/mmm", "property": "Bader charges", "method": {"name": "r²SCAN, with Bader's analysis of the density", "program": "our DFT code", "known_error": "In our tests on over 100 crystals, our DFT code's and VASP's mean charges of an element differed by 0.01 e in the median, and by about 0.3 e at most, in perchlorates, where our DFT code's match a calculation with all the electrons."}, "notes": ["Sites are numbered by element in the order of the structure's list, and are given only where an element's atoms differ by 0.05 e or more.", "A Bader charge is not an oxidation state: in a salt it's usually smaller, and in an alloy it also counts how the atoms share the space.", "Our own script averages the atoms' charges, and gives any maximum of the density on a bond between two like atoms of a non-metal or metalloid to those atoms.", "Electrons between the atoms, as in an electride, count as an atom's unless the density has a maximum there."], "structure": {"cell": {"a": 3.318, "c": 16.709}, "sites": [["Sr", "1a", 0, 0, 0], ["Sc", "2g", 0, 0, 0.2155], ["Sc", "2g", 0, 0, 0.4051], ["Cu", "1d", 0.5, 0.5, 0.5], ["Cu", "2h", 0.5, 0.5, 0.1343], ["Cu", "2h", 0.5, 0.5, 0.3094]], "relaxed_in": "r²SCAN", "starting_structure": "a guess, made by putting other elements into a known structure and scaling its cell"}, "values": {"mean_charges_e": {"Sr": 1.16, "Sc": 1.49, "Cu": -1.42}, "charges_of_unlike_sites_e": {"Cu1": -1.49, "Cu2": -1.37, "Cu3": -1.45}, "mean_basin_volumes_Å3": {"Sr": 19.5, "Sc": 11.8, "Cu": 23.5}}, "ground_state": {"method": "r²SCAN", "program": "our DFT code", "energy_above_hull_meV_per_atom": 64, "magnetic_order": "none"}, "run_times": {"this_property": ["Our DFT code, r²SCAN single point with Bader charges (10 atoms, 484 k-points): 23 s on 4 vCPUs (AMD EPYC)."]}}